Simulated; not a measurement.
{"material": "P4₂/nmc ZrO₂(001) on P-42₁m AgYTe₂(001)", "family": "junctions of semiconductors and insulators", "design": {"substrate": "AgYTe2", "film": "ZrO2 P4_2/nmc", "fit": 1}, "method": "One abrupt interface between two stoichiometric slabs in vacuum, at 0 K, with the film strained to the substrate. Indices are on the axes of each space group's standard setting. Each crystal was relaxed beforehand in r²SCAN+rVV10 in VASP. The learned potential PET-MAD ranked its faces and endings, and with D3 chose the arrangement, and but for magnetic metals and some other magnets set the film's thinning and inner displacements and each slab's far face, which DFT holds as they are. r²SCAN+rVV10 in our DFT code (PAW, 480 eV, dipole correction) relaxed up to 6 Å on each side of the interface, and the same atoms of each slab alone, for up to three pairs of endings. The values are those of the pair with the highest work of separation less the cost of its two cuts, which is the potential's less what the bare slabs gain in DFT. Band edges are those of the unstrained bulk crystals in HSE06, plus any spin–orbit shift from r²SCAN in VASP, lined up by the atoms' potentials in each slab's middle, and followed to the interface along any field there.", "check_against_measurements": {"summary": "The valence offsets were compared with published measurements on 103 pairs, whatever face was measured, and the conduction offsets on 40, many of them derived from measured gaps. They were 0.91 and 0.93 eV off (root mean square). Half of the valence offsets were within 0.38 eV, but 19 missed by over 1 eV, and the worst by 3.9 eV. Sorted afterwards, those with a face that is said to be made neutral by a partly filled plane, or with a warning of a field, did no better than predicting no change, and those with a gap of over 6 eV were about 1.2 eV off. The work and the dipole are unchecked. About a fifth of the library was added after this comparison: most of its magnets, ordered alloys and semimetals, every crystal of over 24 atoms, and those with Pr, Nd or a noble gas.", "properties": {"valence offset": {"bar": "missed, with a mean error in a change of 0.92 eV, against a bar of 0.35 and 1.76 for predicting no change", "least_change_taken_as_resolved": "0.95 eV"}, "conduction offset": {"bar": "missed, with a mean error in a change of 0.70 eV, against a bar of 0.35 and 1.42 for predicting no change", "least_change_taken_as_resolved": "0.95 eV"}}}, "warnings": ["Nothing tests how far the two crystals would react in time, or whether this interface could be grown. Other faces, endings or oxygen contents can give very different values."], "substrate": {"formula": "AgYTe2", "space_group": "P-42_1m", "lattice_lengths_A": [7.124, 7.124, 4.634], "face": "(001)", "cells_in_the_ending": 1, "outer_planes_before_relaxing": "Te₂, Y at 0.4 Å, Ag₂ at 1.3 Å, Y at 2.3 Å", "on_the_relaxed_bare_face": "each element's outermost atom lies at a depth of 0.0 Å for Te, 0.9 Å for Y and 1.4 Å for Ag", "hse06_gap_eV": 1.44, "r2scan_rvv10_gap_without_spin_orbit_coupling_eV": 1.08, "spin_orbit_coupling_included": true, "bare_ionisation_energy_eV": 5.09, "bare_electron_affinity_eV": 3.65}, "film": {"formula": "ZrO2", "space_group": "P4_2/nmc", "lattice_lengths_A": [3.596, 3.596, 5.201], "face": "(001)", "cells_in_the_ending": 1, "outer_planes_before_relaxing": "O, Zr at 1.0 Å, O at 2.1 Å, O at 2.6 Å", "on_the_relaxed_bare_face": "each element's outermost atom lies at a depth of 0.0 Å for O and 0.9 Å for Zr", "note": "The lattice lengths are the unstrained crystal's, and the bare levels the strained film's.", "hse06_gap_eV": 5.69, "r2scan_rvv10_gap_without_spin_orbit_coupling_eV": 4.58, "spin_orbit_coupling_included": true, "bare_ionisation_energy_eV": 8.9, "bare_electron_affinity_eV": 3.21}, "fit": "4 cells of ZrO₂(001) on 1 of AgYTe₂(001), with [010] along [100], in 50.8 Å² and 124 atoms; the film is strained by −0.9% and −0.9% in the plane and +0.5% along its normal", "values": {"valence_offset_eV": -3.98, "conduction_offset_eV": 0.28, "work_of_separation_J_per_m2": 0.62, "shortest_distance_across_A": 2.32, "interface_dipole_eV": -0.17, "alignment": "straddling (type I), with the lower conduction edge in AgYTe₂ and the higher valence edge in AgYTe₂"}, "standard_errors": {}, "definitions": {"valence_offset_eV": "The film's valence edge less the substrate's.", "conduction_offset_eV": "The film's conduction edge less the substrate's.", "work_of_separation_J_per_m2": "The energy to part the interface into two relaxed slabs, with the film still strained.", "shortest_distance_across_A": "The shortest distance between an atom of the substrate and one of the film.", "interface_dipole_eV": "How far joining raises the film's levels against the substrate's, from where a common vacuum level puts them."}, "search": ["the learned potential PET-MAD, with D3's dispersion, relaxed 32 placings, and has a work of separation of 0.76 J/m² for this one", "AgYTe₂ ends, before relaxing and in one cell of its face, in Te₂, Y at 0.4 Å, Ag₂ at 1.3 Å, Y at 2.3 Å", "ZrO₂ ends, before relaxing and in one cell of its face, in O, Zr at 1.0 Å, O at 2.1 Å, O at 2.6 Å"], "other_endings": [], "bonding": "shortest distance across 2.32 Å (O–Y, the film's atom first); contacts within 1.17 times their covalent radii and 0.7 Å of both atoms' shortest: O–Y 3.9 per nm² at 2.32 Å, Zr–Te 3.9 per nm² at 2.97 Å", "structure": {"cell_A": [[7.124, 0.0, 0.0], [0.0, 7.124, 0.0], [0.0, 0.0, 56.0]], "symbols": "Te Te Y Ag Ag Y Te Te Te Te Y Ag Ag Y Te Te Te Te Y Ag Ag Y Te Te Te Te Y Ag Ag Y Te Te Te Te Y Ag Ag Y Te Te O Zr O O Zr O O Zr O O Zr O O Zr O O Zr O O Zr O O Zr O O Zr O O Zr O O Zr O O Zr O O Zr O O Zr O O Zr O O Zr O O Zr O O Zr O O Zr O O Zr O O Zr O O Zr O O Zr O O Zr O O Zr O O Zr O O Zr O O Zr O", "substrate_atoms": 40, "positions_from_the_learned_potential_A": [[2.02, 1.55, 7.58], [5.11, 5.59, 7.58], [7.12, 3.57, 8.44], [0.0, 0.0, 8.94], [3.56, 3.57, 8.93], [3.56, 0.0, 9.74], [1.51, 5.08, 10.41], [5.61, 2.05, 10.41], [2.12, 1.44, 12.28], [5.0, 5.68, 12.28], [0.0, 3.56, 12.66], [0.0, 0.0, 13.6], [3.56, 3.56, 13.6], [3.56, 0.0, 14.54], [1.44, 5.0, 14.92], [5.68, 2.12, 14.92], [2.12, 1.44, 16.91], [5.0, 5.68, 16.91], [0.0, 3.56, 17.3], [0.0, 0.0, 18.23], [3.56, 3.56, 18.23], [3.56, 0.0, 19.17], [1.44, 5.0, 19.56], [5.68, 2.12, 19.56], [2.12, 1.44, 21.54], [5.0, 5.68, 21.54], [0.0, 3.56, 21.93], [0.0, 0.0, 22.87], [3.56, 3.56, 22.87], [3.56, 0.0, 23.81], [1.46, 5.02, 24.12], [5.67, 2.1, 24.12], [2.21, 1.43, 26.25], [4.92, 5.7, 26.24], [7.12, 3.56, 26.39], [0.01, 7.11, 27.25], [3.57, 3.57, 27.41], [3.56, 7.11, 28.82], [1.34, 5.04, 28.54], [5.79, 2.05, 28.52], [0.02, 1.55, 48.42], [1.8, 1.54, 47.46], [1.8, 3.32, 46.51], [0.02, 1.54, 45.79], [0.0, 3.32, 44.81], [1.79, 3.33, 43.79], [0.0, 1.55, 43.2], [1.78, 1.55, 42.18], [1.78, 3.33, 41.13], [0.0, 1.55, 40.61], [0.0, 3.33, 39.56], [1.79, 3.33, 38.51], [0.0, 1.55, 38.0], [1.78, 1.55, 36.95], [1.77, 3.32, 35.88], [7.09, 1.56, 35.3], [7.11, 3.31, 34.31], [1.76, 3.48, 33.28], [7.01, 1.8, 32.43], [1.82, 1.57, 31.78], [2.06, 3.19, 30.7], [3.58, 1.55, 48.42], [5.36, 1.54, 47.46], [5.36, 3.32, 46.51], [3.58, 1.54, 45.79], [3.56, 3.32, 44.81], [5.35, 3.33, 43.79], [3.57, 1.55, 43.2], [5.35, 1.55, 42.18], [5.34, 3.33, 41.13], [3.56, 1.55, 40.61], [3.57, 3.33, 39.56], [5.35, 3.33, 38.51], [3.57, 1.55, 38.0], [5.35, 1.55, 36.95], [5.34, 3.34, 35.88], [3.57, 1.57, 35.35], [3.57, 3.34, 34.33], [5.36, 3.64, 33.28], [3.67, 1.78, 32.65], [5.29, 2.07, 31.48], [5.06, 3.9, 30.69], [0.02, 5.11, 48.42], [1.8, 5.11, 47.46], [1.8, 6.89, 46.51], [0.02, 5.1, 45.79], [0.0, 6.88, 44.81], [1.79, 6.89, 43.79], [0.0, 5.11, 43.2], [1.78, 5.11, 42.18], [1.78, 6.89, 41.13], [0.0, 5.11, 40.61], [0.0, 6.89, 39.56], [1.79, 6.89, 38.51], [0.0, 5.11, 38.0], [1.78, 5.11, 36.95], [1.76, 6.89, 35.91], [0.01, 5.1, 35.29], [0.02, 6.88, 34.35], [1.77, 0.17, 33.41], [0.13, 5.43, 32.42], [1.84, 5.02, 31.5], [2.17, 7.08, 30.63], [3.58, 5.11, 48.42], [5.36, 5.11, 47.46], [5.36, 6.89, 46.51], [3.58, 5.1, 45.79], [3.56, 6.88, 44.81], [5.35, 6.89, 43.79], [3.57, 5.11, 43.2], [5.35, 5.11, 42.18], [5.34, 6.89, 41.13], [3.56, 5.11, 40.61], [3.57, 6.89, 39.56], [5.35, 6.89, 38.51], [3.57, 5.11, 38.0], [5.35, 5.11, 36.95], [5.35, 6.89, 35.91], [3.54, 5.13, 35.34], [3.56, 6.9, 34.35], [5.36, 6.95, 33.37], [3.46, 5.38, 32.64], [5.32, 5.52, 31.77], [4.95, 0.02, 30.63]], "relaxed_positions_A": [[2.02, 1.55, 7.58], [5.11, 5.59, 7.58], [7.12, 3.57, 8.44], [0.0, 0.0, 8.94], [3.56, 3.57, 8.93], [3.56, 0.0, 9.74], [1.51, 5.08, 10.41], [5.61, 2.05, 10.41], [2.12, 1.44, 12.28], [5.0, 5.68, 12.28], [0.0, 3.56, 12.66], [0.0, 0.0, 13.6], [3.56, 3.56, 13.6], [3.56, 0.0, 14.54], [1.44, 5.0, 14.92], [5.68, 2.12, 14.92], [2.12, 1.44, 16.91], [5.0, 5.68, 16.91], [0.0, 3.56, 17.3], [0.0, 0.0, 18.23], [3.56, 3.56, 18.23], [3.56, 0.0, 19.17], [1.44, 5.0, 19.56], [5.68, 2.12, 19.56], [2.12, 1.44, 21.54], [5.0, 5.68, 21.54], [0.0, 3.56, 21.93], [0.0, 0.0, 22.87], [3.56, 3.56, 22.87], [3.56, 0.0, 23.81], [1.45, 5.03, 24.15], [5.68, 2.09, 24.15], [2.23, 1.45, 26.26], [4.9, 5.65, 26.25], [7.13, 3.55, 26.4], [0.0, 7.11, 27.23], [3.57, 3.55, 27.57], [3.56, 7.1, 28.8], [1.31, 5.07, 28.59], [5.82, 2.02, 28.59], [0.02, 1.64, 48.46], [1.8, 1.64, 47.5], [1.8, 3.42, 46.55], [0.02, 1.64, 45.83], [0.0, 3.42, 44.85], [1.78, 3.42, 43.83], [0.0, 1.64, 43.24], [1.78, 1.64, 42.22], [1.78, 3.42, 41.17], [0.0, 1.64, 40.65], [0.0, 3.42, 39.6], [1.78, 3.42, 38.55], [0.0, 1.64, 38.04], [1.78, 1.64, 36.99], [1.77, 3.42, 35.95], [7.1, 1.65, 35.36], [7.12, 3.41, 34.36], [1.76, 3.42, 33.35], [7.0, 1.74, 32.51], [1.81, 1.6, 31.82], [2.09, 3.23, 30.79], [3.58, 1.64, 48.46], [5.36, 1.64, 47.5], [5.36, 3.42, 46.55], [3.58, 1.64, 45.83], [3.56, 3.42, 44.85], [5.35, 3.42, 43.83], [3.56, 1.64, 43.24], [5.35, 1.64, 42.22], [5.34, 3.42, 41.17], [3.56, 1.64, 40.65], [3.56, 3.42, 39.6], [5.35, 3.42, 38.55], [3.56, 1.64, 38.04], [5.35, 1.64, 36.99], [5.36, 3.43, 35.95], [3.58, 1.66, 35.4], [3.57, 3.43, 34.34], [5.37, 3.65, 33.36], [3.68, 1.74, 32.72], [5.28, 1.97, 31.51], [5.02, 3.83, 30.79], [0.02, 5.2, 48.46], [1.8, 5.2, 47.5], [1.8, 6.98, 46.55], [0.02, 5.2, 45.83], [0.0, 6.98, 44.85], [1.78, 6.99, 43.83], [0.0, 5.21, 43.24], [1.78, 5.2, 42.22], [1.78, 6.98, 41.17], [0.0, 5.2, 40.65], [0.0, 6.98, 39.6], [1.78, 6.99, 38.55], [0.0, 5.21, 38.04], [1.78, 5.2, 36.99], [1.78, 6.99, 35.97], [0.02, 5.2, 35.35], [0.01, 6.98, 34.37], [1.77, 0.15, 33.43], [0.14, 5.39, 32.49], [1.85, 5.08, 31.51], [2.21, 7.11, 30.68], [3.58, 5.2, 48.46], [5.36, 5.2, 47.5], [5.36, 6.98, 46.55], [3.58, 5.2, 45.83], [3.56, 6.98, 44.85], [5.35, 6.99, 43.83], [3.56, 5.21, 43.24], [5.35, 5.2, 42.22], [5.34, 6.98, 41.17], [3.56, 5.2, 40.65], [3.56, 6.98, 39.6], [5.35, 6.99, 38.55], [3.56, 5.21, 38.04], [5.35, 5.2, 36.99], [5.35, 6.98, 35.97], [3.55, 5.21, 35.39], [3.56, 7.0, 34.37], [5.36, 6.92, 33.42], [3.45, 5.34, 32.72], [5.32, 5.46, 31.82], [4.94, -0.04, 30.68]], "largest_force_eV_per_A": 0.046}, "run_times": ["structure search with the learned potential PET-MAD and D3 (124 atoms): 315 s on 16 vCPUs (AMD EPYC).", "r²SCAN+rVV10 potentials and edges of a bulk crystal in our DFT code, 2 runs (6 to 8 atoms): 4 to 6 s each on 16 vCPUs (AMD EPYC).", "HSE06 band edges of a bulk crystal in our DFT code, 2 runs (6 to 8 atoms): 6 to 19 s each on 16 vCPUs (AMD EPYC).", "r²SCAN+rVV10 relaxation of a slab in our DFT code, 3 runs (40 to 124 atoms): 24 to 310 s each on 16 vCPUs (AMD EPYC).", "r²SCAN+rVV10 single point of a slab in our DFT code, 3 runs (40 to 124 atoms): 28 to 166 s each on 16 vCPUs (AMD EPYC)."]}